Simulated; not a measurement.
{"reaction": "Ru(CO)4 + H2O → RuH(OH)(CO)4", "what": "Oxidative addition in the gas: the metal inserts into the O–H bond of H2O.", "about": "One reaction of two uncharged molecules in the gas. The first is a precursor for atomic layer or chemical vapour deposition, a fragment of one or the product of its earlier exchanges, and the other a co-reactant, etchant, by-product or radical that it may meet. Such reactions run where doses overlap, and are only analogues of those on a surface. The reaction was listed by rule, so the same pair may react faster in another way, and its molecules may never have been made. Each is taken as a monomer, though some, such as BH3 and many of Al's, dimerise. Formulas show which atoms are joined, and no multiple bonds.", "method": {"program": "PySCF 2.15.1, in Gaussian basis sets with density fitting. Elements beyond Kr have scalar-relativistic core potentials, and lighter ones no relativity.", "search": "The learned potential OrbMol-v2 searched each molecule's shapes, conformers and spins. It sought the path from random guesses with the bonds half made, and by drawing the free molecules together, and followed each saddle down on both sides. Isomers of one complex are taken to interconvert freely.", "structures": "The lowest few forms of each molecule and the lowest path's saddles were relaxed in ωB97X-D3(BJ), in def2-TZVP with def2-SVP on C and H. So were that path's intermediates, and the reactants' complex and the deepest one where the potential binds them by over 34 kJ/mol, in one whole spin. That functional also gave the harmonic vibrations (by finite differences), the dipoles, the Mayer bond orders and the Hirshfeld charges, whose free atoms are spherical, spin-restricted Hartree–Fock ones.", "energies": "Single points on those structures in def2-TZVPD, with no counterpoise correction. ωB97M-V is the main method, and each molecule has the spin that is lowest in it. Open shells are unrestricted, and so is a singlet saddle, pair's complex or molecule with a partly filled d shell, where ωB97X-D3(BJ) finds that lower. Those states were tested for stability only in that functional, from which the others start. The d⁰ molecules of Cr, Ru and Os were tested too, unless a doubt says otherwise, but are taken as open shells only where all four functionals prefer that by 8 kJ/mol or more, since exact exchange favours it. Other singlet molecules are restricted and untested. r²SCAN has no exact exchange, and usually puts barriers too low. Spin–orbit coupling is left out, but for the levels of free O, OH and halogen atoms, which are from separate first-order PBE0 runs in our DFT code.", "CCSD(T)": "On restricted Hartree–Fock orbitals with a frozen core, in def2-TZVPP, plus MP2's change on going to def2-QZVPP. It isn't extrapolated to a complete basis. Transition metals' outer s and p shells, and the d shells of Ga to Br and In to I, are correlated in these valence bases with no counterpoise correction, which overbinds their saddles and complexes (by up to 26 kJ/mol, or 39%, in a few tests in MP2).", "thermal_terms": "Ideal gases at 1 bar, of rigid rotors with unscaled harmonic vibrations, each in one conformer. The entropy of modes under about 100 cm⁻¹ is damped by Grimme's formula. All the methods share these terms.", "rates": "Transition-state theory from the free reactants over each saddle, with Eckart's tunnelling. That is in series with their meeting, as hard spheres 5 Å across, and with the products' parting, by detailed balance with such a meeting (or for a single product, with its falling apart at kT/h). They're forward rates, in the limit of high pressure, with any complex in a steady state. An error of 10 kJ/mol changes one eightfold at 300 °C. The shared entropies' error can be tenfold too, and isn't in the spread."}, "known_errors": ["Against measurements on small molecules, ωB97M-V missed three of our five marks. Its reaction enthalpies are off by 7 kJ/mol on average (8%) in 27 cases with no transition metal, which passed, and by 20 (24%) in 14 with one, which missed. Its 16 rates of abstraction are off threefold on average, which passed. Its 12 other rates are off twentyfold, and their changes between like cases by 106%, which missed. The worst are its only two of transition metals: Ti(NMe2)4 with NH3 is ten million times too slow, for no known reason, and Fe(CO)4 with H2, which changes spin, 20,000 times too fast. Its 20 activation energies are off by 7 kJ/mol (42%), which missed. In that order CCSD(T), which lacks that Ti case, is off by 6%, 16%, elevenfold, eightfold and 21%. Four more cases have no calculated rate. Nearly all the rates are of silanes and germanes, and none is of Mo, W, Ru, Rh or Ir, nor of an exchange between centres, a silylation, an addition to an oxo or a transfer of O.", "In 47 random cases with a rate, most of them small, a separate search from other random starts gave one over ten times higher in 1 (2%), by 300,000 times, and over ten times lower in 2.", "DFT refines only the potential's lowest saddle for a stage, unless that fails. "], "molecules": {"Ru(CO)4": {"spin": "singlet", "charges_e": ["Ru +0.13"], "dipole_D": 1.3, "symmetry_number": 2}, "H2O": {"spin": "singlet", "reacting_bonds": ["O–H 0.96 Å, order 1.00"], "dipole_D": 2.05, "symmetry_number": 2}, "RuH(OH)(CO)4": {"spin": "singlet", "reacting_bonds": ["Ru–O 2.06 Å, order 0.81", "Ru–H 1.62 Å, order 0.84"], "charges_e": ["Ru +0.28"], "dipole_D": 2.18, "symmetry_number": 1}}, "the_parted_bond_in_the_product": "O–H 2.60 Å, order 0.00", "reaction_enthalpy_at_298_K_kJ_mol": {"ωB97M-V": -42.1, "PW6B95-D3(BJ)": -13.8, "PBE0-D3(BJ)": -14.8, "r²SCAN-D4": -30.2, "CCSD(T)": -30.1, "range": "28.3 kJ/mol, 108% of their mean size", "signs": "agree"}, "of_which_zero_point_kJ_mol": 4.0, "reaction_entropy_at_298_K_J_mol_K": -149.3, "ωB97M-V_reaction_free_energy_at_1_bar_kJ_mol": {"100 °C": 13.7, "200 °C": 28.6, "300 °C": 43.2, "400 °C": 57.7}, "paths": [{"whole_spin": "singlet", "tries": 280, "path": "The lowest found. A lower one may exist.", "stages": [{"saddle_between": "the reactants' complex and the product, by descents in DFT", "imaginary_mode_cm-1": "1389i", "enthalpy_over_the_free_reactants_at_298_K_kJ_mol": {"ωB97M-V": 72.5, "PW6B95-D3(BJ)": 92.0, "PBE0-D3(BJ)": 84.3, "r²SCAN-D4": 63.9, "CCSD(T)": 79.6, "range": "28.1 kJ/mol, 36% of their mean size", "signs": "agree"}, "of_which_zero_point_kJ_mol": -2.7, "entropy_at_298_K_J_mol_K": -144.2, "parting": ["O–H 1.43 Å, order 0.28"], "forming": ["Ru–O 2.15 Å, order 0.50", "Ru–H 1.67 Å, order 0.60"], "charge_on_the_first_reactants_atoms_e": 0.19, "structure_Å": "Ru 0.00 0.00 0.00; C 1.21 0.66 1.40; O 1.91 1.01 2.22; C 1.24 0.54 -1.33; O 2.00 0.84 -2.12; C -0.76 -1.28 -1.25; O -1.19 -2.05 -1.97; C -1.28 1.56 -0.15; O -2.02 2.41 -0.22; O -0.88 -1.08 1.63; H 0.27 -1.40 0.86; H -1.57 -1.67 1.31"}], "lowest_complexes_found": [{"what": "the reactants' complex", "enthalpy_over_the_free_reactants_at_298_K_kJ_mol": {"ωB97M-V": -28.7, "PW6B95-D3(BJ)": -17.9, "PBE0-D3(BJ)": -24.8, "r²SCAN-D4": -31.7, "range": "13.8 kJ/mol, 54% of their mean size", "signs": "agree"}, "entropy_at_298_K_J_mol_K": -126.7, "parting": ["O–H 0.96 Å, order 0.98"], "forming": ["Ru–O 2.43 Å, order 0.21", "Ru–H 2.92 Å, order 0.00"], "charge_on_the_first_reactants_atoms_e": -0.15}]}], "rates": {"°C": [100, 200, 300, 400], "log10_rate_constant_cm3_per_molecule_and_s": {"ωB97M-V": [-23.4, -21.4, -20.0, -18.9], "PW6B95-D3(BJ)": [-26.2, -23.5, -21.7, -20.4], "PBE0-D3(BJ)": [-25.1, -22.7, -21.0, -19.8], "r²SCAN-D4": [-22.2, -20.4, -19.2, -18.2], "CCSD(T)": [-24.4, -22.2, -20.6, -19.4], "range": [4.0, 3.1, 2.5, 2.2]}, "ωB97M-V_log10_chance_per_collision": [-14.2, -12.2, -10.8, -9.8], "ωB97M-V_limited_at_300_°C_by": "a saddle", "ωB97M-V_tunnelling_factor_at_the_highest_saddle": [4.5, 2.3, 1.8, 1.5]}, "doubts": ["A single product has to lose its energy in collisions, so at a reactor's low pressure the rate can be far lower, or the product may fall apart in another way."], "run_times": ["search over shapes, conformers and spins, with the learned potential OrbMol-v2, 3 runs (3 to 12 atoms): 13 to 72 s each on 4 vCPUs (AMD EPYC, Intel Xeon).", "ωB97X-D3(BJ) relaxations and vibrations, and single points in four functionals, in PySCF, 2 runs (9 to 12 atoms): 677 to 1,424 s each on 8 vCPUs (AMD EPYC, Intel Xeon).", "ωB97X-D3(BJ) relaxations and vibrations, and single points in four functionals, in PySCF (3 atoms): 18 s on 4 vCPUs (AMD EPYC).", "search for a reaction's path, with the learned potential OrbMol-v2, 3 runs (12 atoms): 214 to 513 s each on 16 vCPUs (AMD EPYC, Intel Xeon).", "ωB97X-D3(BJ) saddle search and vibrations, and single points in four functionals, in PySCF (12 atoms): 1,901 s on 8 vCPUs (Intel Xeon).", "ωB97X-D3(BJ) relaxation of a complex, its vibrations, and single points in four functionals, in PySCF (12 atoms): 1,370 s on 8 vCPUs (AMD EPYC).", "CCSD(T) in a triple-zeta basis, and MP2 in that and a quadruple-zeta one, in PySCF, 2 runs (12 atoms): 2,918 to 3,023 s each on 32 vCPUs (AMD EPYC).", "CCSD(T) in a triple-zeta basis, and MP2 in that and a quadruple-zeta one, in PySCF (9 atoms): 1,792 s on 16 vCPUs (AMD EPYC).", "CCSD(T) in a triple-zeta basis, and MP2 in that and a quadruple-zeta one, in PySCF (3 atoms): 5 s on 4 vCPUs (AMD EPYC)."]}